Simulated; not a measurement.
{"material": "Pa-3 SrN₂O₆(100) on Cmcm Gd₃NbO₇(010)", "family": "junctions of semiconductors and insulators", "design": {"substrate": "Gd3NbO7", "film": "SrN2O6", "fit": 1}, "method": "One abrupt interface between two stoichiometric slabs in vacuum, at 0 K, with the film strained to the substrate. Indices are on the axes of each space group's standard setting. Each crystal was relaxed beforehand in r²SCAN+rVV10 in VASP. The learned potential PET-MAD ranked its faces and endings, and with D3 chose the arrangement, and but for magnetic metals and some other magnets set the film's thinning and inner displacements and each slab's far face, which DFT holds as they are. r²SCAN+rVV10 in our DFT code (PAW, 480 eV, dipole correction) relaxed up to 6 Å on each side of the interface, and the same atoms of each slab alone, for up to three pairs of endings. The values are those of the pair with the highest work of separation less the cost of its two cuts, which is the potential's less what the bare slabs gain in DFT. Band edges are those of the unstrained bulk crystals in HSE06, plus any spin–orbit shift from r²SCAN in VASP, lined up by the atoms' potentials in each slab's middle, and followed to the interface along any field there.", "check_against_measurements": {"summary": "The valence offsets were compared with published measurements on 103 pairs, whatever face was measured, and the conduction offsets on 40, many of them derived from measured gaps. They were 0.91 and 0.93 eV off (root mean square). Half of the valence offsets were within 0.38 eV, but 19 missed by over 1 eV, and the worst by 3.9 eV. Sorted afterwards, those with a face that is said to be made neutral by a partly filled plane, or with a warning of a field, did no better than predicting no change, and those with a gap of over 6 eV were about 1.2 eV off. The work and the dipole are unchecked. About a fifth of the library was added after this comparison: most of its magnets, ordered alloys and semimetals, every crystal of over 24 atoms, and those with Pr, Nd or a noble gas.", "properties": {"valence offset": {"bar": "missed, with a mean error in a change of 0.92 eV, against a bar of 0.35 and 1.76 for predicting no change", "least_change_taken_as_resolved": "0.95 eV"}, "conduction offset": {"bar": "missed, with a mean error in a change of 0.70 eV, against a bar of 0.35 and 1.42 for predicting no change", "least_change_taken_as_resolved": "0.95 eV"}}}, "known_limit": "Where our DFT code holds a lanthanide's 4f shell in the core, it uses pslibrary's PAW files with an added f projector. That projector was set by agreement with VASP, so a repeat in VASP isn't wholly independent.", "warnings": ["The 4f electrons of Gd are held in the core, as for a trivalent atom, by pslibrary's PAW files with an added f projector that was set by agreement with VASP.", "Only those faces of SrN₂O₆ that have small cells were tried, so it may have one of lower energy.", "Nothing tests how far the two crystals would react in time, or whether this interface could be grown. Other faces, endings or oxygen contents can give very different values."], "caution": "Some of these results are doubtful; see the notes after them.", "substrate": {"formula": "Gd3NbO7", "space_group": "Cmcm", "lattice_lengths_A": [7.429, 10.543, 7.512], "face": "(010)", "cells_in_the_ending": 1, "outer_planes_before_relaxing": "O, Gd₂ at 1.4 Å, O₅ at 2.5 Å (the cut goes through a plane of O₆, and leaves it partly filled, with O)", "on_the_relaxed_bare_face": "each element's outermost atom lies at a depth of 0.0 Å for O, 1.3 Å for Gd and 3.6 Å for Nb", "hse06_gap_eV": 4.26, "r2scan_rvv10_gap_without_spin_orbit_coupling_eV": 3.24, "spin_orbit_coupling_included": true, "bare_ionisation_energy_eV": 6.92, "bare_electron_affinity_eV": 2.66}, "film": {"formula": "SrN2O6", "space_group": "Pa-3", "lattice_lengths_A": [7.684, 7.684, 7.684], "face": "(100)", "cells_in_the_ending": 1, "outer_planes_before_relaxing": "O₄, N₂ at 0.5 Å, Sr₂O₂ at 1.7 Å, O₂ at 1.9 Å", "on_the_relaxed_bare_face": "each element's outermost atom lies at a depth of 0.0 Å for O, 0.6 Å for N and 2.0 Å for Sr", "note": "The lattice lengths are the unstrained crystal's, and the bare levels the strained film's.", "hse06_gap_eV": 5.78, "r2scan_rvv10_gap_without_spin_orbit_coupling_eV": 4.31, "spin_orbit_coupling_included": true, "bare_ionisation_energy_eV": 9.69, "bare_electron_affinity_eV": 3.91}, "fit": "1 cell of SrN₂O₆(100) on 1 of Gd₃NbO₇(010), with [001] along [100], in 55.8 Å² and 178 atoms; the film is strained by −2.2% and −3.3% in the plane and +6.0% along its normal", "values": {"valence_offset_eV": -2.76, "conduction_offset_eV": -1.24, "work_of_separation_J_per_m2": 0.71, "shortest_distance_across_A": 2.3, "interface_dipole_eV": 0.01, "alignment": "staggered (type II), with the lower conduction edge in SrN₂O₆ and the higher valence edge in Gd₃NbO₇"}, "standard_errors": {}, "definitions": {"valence_offset_eV": "The film's valence edge less the substrate's.", "conduction_offset_eV": "The film's conduction edge less the substrate's.", "work_of_separation_J_per_m2": "The energy to part the interface into two relaxed slabs, with the film still strained.", "shortest_distance_across_A": "The shortest distance between an atom of the substrate and one of the film.", "interface_dipole_eV": "How far joining raises the film's levels against the substrate's, from where a common vacuum level puts them."}, "search": ["the learned potential PET-MAD, with D3's dispersion, relaxed 32 placings, and has a work of separation of 0.79 J/m² for this one", "Gd₃NbO₇ ends, before relaxing and in one cell of its face, in O, Gd₂ at 1.4 Å, O₅ at 2.5 Å (the cut goes through a plane of O₆, and leaves it partly filled, with O)", "SrN₂O₆ ends, before relaxing and in one cell of its face, in O₄, N₂ at 0.5 Å, Sr₂O₂ at 1.7 Å, O₂ at 1.9 Å", "the potential has no spin, and was given Y in place of Gd"], "other_endings": [], "bonding": "shortest distance across 2.30 Å (Sr–O, the film's atom first); contacts within 1.17 times their covalent radii and 0.7 Å of both atoms' shortest: Sr–O 1.8 per nm² at 2.30 Å, O–Gd 3.6 per nm² at 2.50–2.55 Å", "structure": {"cell_A": [[7.429, 0.0, 0.0], [0.0, 7.512, 0.0], [0.0, 0.0, 56.0]], "symbols": "O Gd Gd O O O O O O Gd Gd Nb Nb O O O O O O O Gd Gd Gd Gd O O O O O O O Gd Gd Nb Nb O O O O O O O Gd Gd Gd Gd O O O O O O O Gd Gd Nb Nb O O O O O O O Gd Gd Gd Gd O O O O O O O Gd Gd Nb Nb O O O O O O Gd Gd O O O O O N N O O Sr Sr O O N N O O O O O O O O N N O O Sr Sr O O N N O O O O O O O O N N O O Sr Sr O O N N O O O O O O O O N N O O Sr Sr O O N N O O O O O O O O N N O O Sr Sr O O N N O O O O", "substrate_atoms": 88, "positions_from_the_learned_potential_A": [[7.34, 5.63, 6.56], [5.76, 5.65, 7.88], [1.55, 5.61, 7.82], [3.64, 5.62, 8.59], [5.79, 0.14, 8.91], [5.8, 3.64, 8.87], [1.54, 0.11, 8.82], [1.53, 3.6, 8.84], [7.4, 5.63, 9.46], [3.73, 3.89, 10.13], [3.46, 7.41, 10.09], [7.41, 3.69, 10.0], [7.36, 0.06, 10.01], [7.43, 1.88, 10.77], [1.55, 7.33, 11.37], [1.43, 4.0, 11.4], [6.2, 7.24, 11.52], [5.97, 3.97, 11.43], [3.72, 1.88, 11.18], [3.73, 5.66, 11.44], [1.72, 1.89, 12.48], [5.71, 1.87, 12.48], [1.94, 5.66, 12.83], [5.48, 5.61, 12.86], [0.0, 1.88, 13.85], [0.0, 5.63, 13.92], [2.26, 0.24, 13.98], [2.26, 3.52, 13.98], [5.17, 0.24, 13.98], [5.17, 3.52, 13.98], [3.71, 5.63, 14.59], [0.0, 3.76, 15.29], [0.0, 0.0, 15.29], [3.71, 3.76, 15.29], [3.71, 0.0, 15.29], [3.71, 1.88, 15.98], [5.17, 7.27, 16.59], [5.17, 3.99, 16.59], [2.26, 7.27, 16.59], [2.26, 3.99, 16.59], [0.0, 1.88, 16.65], [0.0, 5.63, 16.72], [5.44, 1.88, 17.73], [1.99, 1.88, 17.73], [5.7, 5.63, 18.11], [1.72, 5.63, 18.11], [3.71, 1.88, 19.12], [3.71, 5.63, 19.19], [5.97, 0.24, 19.25], [5.97, 3.52, 19.25], [1.46, 0.24, 19.25], [1.46, 3.52, 19.25], [0.0, 5.63, 19.86], [3.71, 3.76, 20.56], [3.71, 0.0, 20.56], [0.0, 3.76, 20.56], [0.0, 0.0, 20.56], [0.0, 1.88, 21.26], [1.46, 7.27, 21.86], [1.46, 3.99, 21.86], [5.97, 7.27, 21.86], [5.97, 3.99, 21.86], [3.71, 1.88, 21.92], [3.71, 5.63, 21.99], [1.78, 1.88, 23.05], [5.67, 1.88, 22.98], [1.99, 5.62, 23.39], [5.42, 5.64, 23.38], [7.38, 1.86, 24.43], [7.42, 5.63, 24.66], [2.15, 0.18, 24.49], [2.17, 3.55, 24.47], [4.83, 0.28, 24.23], [4.92, 3.5, 24.28], [3.72, 5.63, 25.12], [0.28, 3.65, 25.79], [0.3, 0.1, 25.81], [3.85, 3.8, 25.85], [3.79, 7.47, 25.83], [3.79, 1.88, 26.43], [5.45, 7.4, 26.79], [5.44, 3.85, 26.88], [2.24, 7.43, 27.07], [2.25, 3.89, 27.0], [0.17, 1.88, 27.25], [5.52, 1.82, 27.96], [2.21, 1.97, 28.12], [3.96, 2.34, 29.27], [3.09, 1.81, 49.44], [6.86, 1.59, 49.38], [1.89, 0.01, 49.21], [5.64, 3.37, 49.1], [6.02, 2.24, 48.75], [2.3, 1.1, 48.81], [5.52, 1.72, 47.69], [1.87, 1.53, 47.68], [7.33, 7.33, 47.45], [3.61, 3.48, 47.41], [1.34, 5.02, 47.44], [5.02, 5.82, 47.42], [0.95, 4.61, 46.32], [4.66, 6.22, 46.28], [5.28, 7.14, 45.72], [1.55, 3.68, 45.75], [3.69, 5.69, 45.71], [7.4, 5.15, 45.78], [7.42, 1.44, 45.34], [3.74, 1.91, 45.19], [5.27, 3.43, 45.22], [1.54, 7.44, 45.21], [4.73, 2.45, 44.67], [0.95, 0.92, 44.72], [5.19, 2.02, 43.59], [1.32, 1.4, 43.63], [3.62, 7.3, 43.46], [7.32, 3.55, 43.46], [2.02, 5.09, 43.33], [5.94, 5.72, 43.28], [2.47, 4.72, 42.2], [6.21, 6.24, 42.15], [2.03, 3.71, 41.64], [5.43, 7.08, 41.65], [7.27, 5.91, 41.58], [3.35, 5.39, 41.62], [3.36, 1.64, 41.22], [7.23, 2.16, 41.26], [2.06, 7.44, 41.18], [5.44, 3.31, 41.2], [6.18, 2.47, 40.67], [2.49, 0.96, 40.64], [5.92, 1.95, 39.54], [2.03, 1.31, 39.51], [7.33, 7.31, 39.38], [3.62, 3.55, 39.38], [1.31, 5.14, 39.2], [5.2, 5.77, 39.24], [1.03, 4.63, 38.08], [4.75, 6.14, 38.11], [5.21, 7.16, 37.58], [1.81, 3.8, 37.58], [3.87, 5.46, 37.53], [7.39, 4.94, 37.51], [7.42, 1.19, 37.2], [3.86, 1.71, 37.15], [5.17, 3.41, 37.1], [1.79, 0.04, 37.11], [4.73, 2.38, 36.57], [1.04, 0.89, 36.6], [5.19, 2.02, 35.44], [1.32, 1.4, 35.48], [3.62, 7.3, 35.31], [7.32, 3.55, 35.31], [2.17, 5.09, 35.05], [5.71, 5.66, 35.15], [2.52, 4.7, 33.91], [6.2, 6.2, 34.14], [1.87, 3.8, 33.34], [5.6, 7.14, 33.57], [7.3, 5.79, 33.69], [3.51, 5.21, 33.36], [3.65, 1.62, 32.69], [7.21, 1.98, 33.16], [2.19, 0.05, 32.98], [5.82, 3.6, 32.86], [6.42, 2.61, 32.41], [2.64, 1.01, 32.31], [6.24, 2.23, 31.24], [2.04, 1.36, 31.26], [7.4, 7.36, 31.63], [3.68, 3.78, 31.08], [1.32, 5.6, 30.41], [5.55, 5.67, 30.78], [0.92, 4.76, 29.56], [5.12, 6.45, 29.87], [5.84, 7.47, 29.62], [1.33, 3.56, 29.75], [4.07, 6.23, 29.3], [0.17, 5.05, 28.65]], "relaxed_positions_A": [[7.34, 5.63, 6.56], [5.76, 5.65, 7.88], [1.55, 5.61, 7.82], [3.64, 5.62, 8.59], [5.79, 0.14, 8.91], [5.8, 3.64, 8.87], [1.54, 0.11, 8.82], [1.53, 3.6, 8.84], [7.4, 5.63, 9.46], [3.73, 3.89, 10.13], [3.46, 7.41, 10.09], [7.41, 3.69, 10.0], [7.36, 0.06, 10.01], [7.43, 1.88, 10.77], [1.55, 7.33, 11.37], [1.43, 4.0, 11.4], [6.2, 7.24, 11.52], [5.97, 3.97, 11.43], [3.72, 1.88, 11.18], [3.73, 5.66, 11.44], [1.72, 1.89, 12.48], [5.71, 1.87, 12.48], [1.94, 5.66, 12.83], [5.48, 5.61, 12.86], [0.0, 1.88, 13.85], [0.0, 5.63, 13.92], [2.26, 0.24, 13.98], [2.26, 3.52, 13.98], [5.17, 0.24, 13.98], [5.17, 3.52, 13.98], [3.71, 5.63, 14.59], [0.0, 3.76, 15.29], [0.0, 0.0, 15.29], [3.71, 3.76, 15.29], [3.71, 0.0, 15.29], [3.71, 1.88, 15.98], [5.17, 7.27, 16.59], [5.17, 3.99, 16.59], [2.26, 7.27, 16.59], [2.26, 3.99, 16.59], [0.0, 1.88, 16.65], [0.0, 5.63, 16.72], [5.44, 1.88, 17.73], [1.99, 1.88, 17.73], [5.7, 5.63, 18.11], [1.72, 5.63, 18.11], [3.71, 1.88, 19.12], [3.71, 5.63, 19.19], [5.97, 0.24, 19.25], [5.97, 3.52, 19.25], [1.46, 0.24, 19.25], [1.46, 3.52, 19.25], [0.0, 5.63, 19.86], [3.71, 3.76, 20.56], [3.71, 0.0, 20.56], [0.0, 3.76, 20.56], [0.0, 0.0, 20.56], [0.0, 1.88, 21.26], [1.46, 7.27, 21.86], [1.46, 3.99, 21.86], [5.97, 7.27, 21.86], [5.97, 3.99, 21.86], [3.71, 1.88, 21.92], [3.71, 5.63, 21.99], [1.76, 1.88, 23.02], [5.68, 1.88, 22.97], [1.99, 5.62, 23.4], [5.43, 5.64, 23.4], [7.39, 1.87, 24.48], [7.41, 5.63, 24.68], [2.18, 0.2, 24.53], [2.2, 3.53, 24.52], [4.9, 0.28, 24.33], [4.98, 3.5, 24.37], [3.71, 5.63, 25.16], [0.2, 3.66, 25.83], [0.23, 0.1, 25.83], [3.8, 3.79, 25.87], [3.75, 7.47, 25.86], [3.75, 1.87, 26.5], [5.38, 7.36, 26.89], [5.37, 3.86, 26.97], [2.19, 7.41, 27.11], [2.2, 3.9, 27.06], [0.11, 1.88, 27.32], [5.46, 1.8, 28.04], [2.16, 1.96, 28.17], [3.9, 2.28, 29.45], [3.12, 1.87, 49.52], [6.89, 1.65, 49.45], [1.92, 0.06, 49.29], [5.67, 3.43, 49.17], [6.05, 2.3, 48.83], [2.32, 1.16, 48.89], [5.55, 1.78, 47.76], [1.9, 1.59, 47.75], [7.36, 7.39, 47.52], [3.64, 3.54, 47.48], [1.37, 5.08, 47.51], [5.04, 5.88, 47.49], [0.97, 4.67, 46.4], [4.68, 6.28, 46.35], [5.31, 7.19, 45.79], [1.58, 3.74, 45.82], [3.71, 5.74, 45.78], [7.43, 5.21, 45.85], [7.45, 1.5, 45.41], [3.76, 1.97, 45.26], [5.3, 3.49, 45.3], [1.56, 7.5, 45.28], [4.76, 2.51, 44.75], [0.98, 0.98, 44.8], [5.22, 2.07, 43.66], [1.35, 1.45, 43.7], [3.65, 7.36, 43.53], [7.35, 3.6, 43.53], [2.04, 5.14, 43.41], [5.96, 5.78, 43.35], [2.49, 4.78, 42.28], [6.24, 6.29, 42.23], [2.06, 3.76, 41.71], [5.45, 7.13, 41.73], [7.29, 5.96, 41.65], [3.37, 5.44, 41.69], [3.39, 1.69, 41.29], [7.26, 2.22, 41.33], [2.09, 7.5, 41.26], [5.47, 3.37, 41.27], [6.21, 2.52, 40.74], [2.52, 1.02, 40.71], [5.94, 2.01, 39.61], [2.06, 1.37, 39.58], [7.36, 7.36, 39.46], [3.64, 3.61, 39.46], [1.34, 5.2, 39.28], [5.22, 5.83, 39.32], [1.06, 4.69, 38.15], [4.77, 6.19, 38.19], [5.23, 7.22, 37.66], [1.84, 3.85, 37.65], [3.9, 5.51, 37.6], [7.42, 4.99, 37.58], [7.45, 1.25, 37.28], [3.89, 1.76, 37.23], [5.2, 3.47, 37.17], [1.82, 0.1, 37.18], [4.76, 2.44, 36.64], [1.07, 0.94, 36.67], [5.22, 2.07, 35.52], [1.35, 1.45, 35.55], [3.65, 7.36, 35.39], [7.35, 3.6, 35.38], [2.16, 5.17, 35.19], [5.75, 5.74, 35.26], [2.53, 4.74, 34.06], [6.23, 6.25, 34.22], [1.87, 3.85, 33.49], [5.62, 7.18, 33.65], [7.3, 5.82, 33.76], [3.54, 5.23, 33.52], [3.61, 1.65, 33.05], [7.22, 1.98, 33.3], [2.17, 0.03, 33.15], [5.82, 3.61, 33.04], [6.4, 2.61, 32.58], [2.63, 1.06, 32.58], [6.16, 2.21, 31.42], [2.06, 1.48, 31.54], [7.43, 7.38, 31.69], [3.65, 3.78, 31.17], [1.37, 5.58, 30.57], [5.57, 5.68, 30.96], [0.9, 4.73, 29.74], [5.13, 6.42, 30.01], [5.83, 7.44, 29.73], [1.3, 3.54, 29.9], [4.09, 6.16, 29.45], [0.13, 5.04, 28.86]], "largest_force_eV_per_A": 0.101}, "notes_on_the_results": {"warnings": ["Gd₃NbO₇'s bare levels, and so the dipole, are those of its partly filled plane, and may be far from a real surface's. So may the line-up, where the crystals hardly bond.", "In the joined cell, through much of the slab of SrN₂O₆, some distances between neighbours have changed by about 0.3 Å beyond any strain, so it may no longer have the structure that is named."]}, "run_times": ["structure search with the learned potential PET-MAD and D3 (178 atoms): 869 s on 16 vCPUs (AMD EPYC).", "r²SCAN+rVV10 potentials and edges of a bulk crystal in our DFT code (22 atoms): 8 s on 16 vCPUs (AMD EPYC).", "HSE06 band edges of a bulk crystal in our DFT code (22 atoms): 48 s on 60 vCPUs (AMD EPYC).", "r²SCAN+rVV10 potentials and edges of a bulk crystal in our DFT code (36 atoms): 6 s on 16 vCPUs (AMD EPYC).", "HSE06 band edges of a bulk crystal in our DFT code (36 atoms): 16 s on 60 vCPUs (AMD EPYC).", "r²SCAN+rVV10 relaxation of a slab in our DFT code, 3 runs (88 to 178 atoms): 247 to 5,440 s each on 16 vCPUs (Intel Xeon).", "r²SCAN+rVV10 single point of a slab in our DFT code, 2 runs (88 to 178 atoms): 261 to 1,337 s each on 16 vCPUs (Intel Xeon).", "r²SCAN+rVV10 relaxation of a slab in our DFT code (90 atoms): 136 s on 16 vCPUs (Intel Xeon).", "r²SCAN+rVV10 single point of a slab in our DFT code (90 atoms): 163 s on 16 vCPUs (Intel Xeon)."]}